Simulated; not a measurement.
{"formula": "GdYO3", "space_group": "Pnma", "property": "surface energy and band edges", "of": {"face": "(0 1 2)", "terminations": ["O (out of YO), with Y (out of YO) at 0.23 Å, O at 0.67 Å, half a plane of Gd at 0.77 Å, O at 0.87 Å and YO at 1.34 Å beneath it as cut", "O, with half a plane of Gd at 0.19 Å, O at 0.38 Å, O (out of YO) at 0.77 Å, Y (out of YO) at 0.99 Å and O at 1.35 Å beneath it as cut"]}, "method": {"name": "r²SCAN on a slab", "program": "dft"}, "notes": ["The cut isn't flat, but goes round some atoms.", "The cut breaks 9.3 Gd–O (2.24 to 2.41 Å) and 9.3 Y–O (2.24 to 2.65 Å) bonds per nm², for the two new faces together.", "The slab's two sides differ, so its energy and stress are their means, and any pair of numbers is in the order of the terminations.", "The slab is bare and stoichiometric. A learned potential (PET-OMat, with Tb for Gd) chose its cut.", "The remaining notes are on the crystal's structure and ground state.", "The gap in r²SCAN is typically 20 to 30% too narrow, by our tests.", "r²SCAN can choose the wrong magnetic order, or give one to a crystal that really has none."], "caution": "Some of these results are doubtful; see the notes after them.", "values": {"mean_surface_energy_J_per_m2": null, "ionisation_energy_eV": null, "electron_affinity_eV": null}, "structure": {"cell": {"a": 5.936, "b": 8.649, "c": 5.686}, "sites": [["Y", "4c", 0.0511, 0.25, 0.4764], ["Gd", "4a", 0, 0, 0], ["O", "4c", 0.4067, 0.25, 0.6604], ["O", "8d", 0.1904, 0.588, 0.6875]], "relaxed_in": "r²SCAN", "starting_structure": "a guess, made by putting other elements into a known structure and scaling its cell", "slab": {"atoms": 120, "thickness_A": 16.2, "surface_cell": {"a": 5.94, "b": 18.21, "gamma": 90.0}}}, "ground_state": {"method": "r²SCAN", "program": "dft", "energy_above_hull_meV_per_atom": 132, "magnetic_order": "antiferromagnetic"}, "notes_on_the_results": {"notes": ["As cut, the slab has an electric field inside, from a polar cut or from charge that passes between its sides, and it wasn't relaxed. Another termination of this face needn't have one. Such a field tilts a slab's levels, and makes its energy depend on its thickness. So its figures are unreliable, and none is given as a value.", "The remaining notes are on the crystal's structure and ground state.", "Another structure of this formula, one built by analogy with a form of GdErO₃, in space group C2, lies 128 meV per atom below the crystal."], "on_the_method": {"known_error": "None applies, since it gives no value."}}, "run_times": {"this_property": ["The learned potential PET-OMat, first guess at the structure, which DFT may not use (20 atoms): 8 s on 4 vCPUs (AMD EPYC).", "The learned potential PET-OMat, screening and relaxations of candidate slabs, 2 runs (at most 96 atoms): 99 s (1 face) and 7.7 min (12 faces) on 16 vCPUs (AMD EPYC).", "r²SCAN single point, 7 runs (spin-polarised): from 23 s (20 atoms, 72 k-points) to 8.3 min (120 atoms, 8 k-points, cell with vacuum) on 16 vCPUs, summing to 24 min.", "r²SCAN single point, 2 runs (120 atoms, 30 k-points, spin-polarised, cell with vacuum): 12 to 18 min each on 32 vCPUs (AMD EPYC).", "r²SCAN relaxation in a fixed cell, 2 runs (3 k-points, spin-polarised, cell with vacuum): 2.8 min (120 atoms, 9 steps) and 3.2 min (80 atoms, 17 steps) on 16 vCPUs.", "r²SCAN single point with band energies (120 atoms, 8 k-points, bands at 13 k-points, spin-polarised, cell with vacuum): 8.5 min on 16 vCPUs (AMD EPYC).", "r²SCAN single point with band energies (20 atoms, 24 k-points, bands at 1 k-point, spin-polarised): 23 s on 4 vCPUs (AMD EPYC).", "HSE06 single point with band energies (20 atoms, 24 k-points, bands at 4 k-points, spin-polarised): 59 s on 16 vCPUs (AMD EPYC).", "HSE06 single point (80 atoms, 3 k-points, spin-polarised, cell with vacuum): 7.6 min on 16 vCPUs (AMD EPYC).", "Together these used 31 vCPU-hours.", "These runs were for 3 cuts of its faces together."]}}